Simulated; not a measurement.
{"property": "how strain changes a point defect's energies", "host": "wurtzite GaN", "formula": "GaN", "defect": "F on a site of N paired with In on a site of Ga", "symbol": "F_N–In_Ga", "method": "Plane-wave PAW DFT, in a supercell of 156 sites with one k-point away from Γ, Gaussian smearing of 0.01 eV and no symmetry, at 0 K and without vibrations, dispersion or spin–orbit coupling. Each charge starts from its own lowest site, structure and spin, which a search of many sites, rebonded shapes and random moves had found in r²SCAN and HSE06, without strain and with an older build. HSE06 relaxed the atoms to 0.005 eV/Å without strain, and to 0.01 at each strain of the series. DD-r²SCAN and r²SCAN each moved the atoms again, without strain. Each method has its own lattice and elastic constants, and its cutoff's middle is 510 eV in HSE06, 570 eV in DD-r²SCAN and 570 eV in r²SCAN. DD-r²SCAN is a dielectric-dependent global hybrid on r²SCAN, whose 18.4% of exact exchange is the inverse of r²SCAN's optical permittivity. G₀W₀ gives only the slope of the host's gap, on r²SCAN's orbitals and lattice and among 6×6×2 k-points, and warned that its gap or screening isn't converged. Each relaxed cell was searched for lower electronic states. A strained one starts from the unstrained structure and magnetic order, so another form may come lower under strain. Dipoles come from the stress less the perfect supercell's, averaged over the defect's own symmetry. Charged formation energies have Kumagai and Oba's correction, with r²SCAN's static permittivity and its slope in the strain. Their dipoles take the band edge's own slope, in place of the program's estimated offset.", "known_error": "Against measurements, and as a share of their mean size, HSE06 missed the volumes of 12 dopants in Si, Ge, GaAs and diamond by 20% on average, the pressure shifts of 16 levels in Si, Ge, GaAs and InP by 19%, and the traceless dipoles of 6 defects in Si and diamond by 26%, with every clear sign right. Most of those levels' shifts are largely the band's own. No other host was checked, and so no oxide or nitride.", "definitions": "Strain and stress are positive in tension. The conventional cell's a lies along x and its b in the plane of x and y, and tensors are listed as xx, yy, zz, yz, xz and xy. The elastic dipole is minus the formation energy's slope in the strain, with the atoms' chemical potentials fixed. The relaxation volume is that energy's slope in the pressure, where 1 Å³ is 6.24 meV/GPa. It's the crystal's change of volume at a fixed number of sites. An atom's listed neighbours are only its nearest, and may leave out bonds that are over about a tenth longer. A charged defect's values depend on where its electrons go, and have the Fermi level tied to the valence band's top unless they name the conduction band. Where a strain splits either edge, dipoles and slopes take its mean, while the series takes the highest valence state and the lowest conduction one. Under biaxial strain the crystal is a film on the named plane with a free face, and under uniaxial stress a bar along the named direction with free sides, both by linear elasticity. Slopes are for the printed orientation under each equivalent plane or direction. The series takes at each sign the one that lowers the energy most, as if the defect could turn. Each charge is oriented and turned by itself, so the difference of two charges' printed slopes needn't be a level's. The values hold only for the printed form and its copies under the host's symmetry. Any form on an unlike site or along an unlike bond (basal instead of along c, or the reverse) wasn't strained, though it can lie close in energy and have slopes of the other sign.", "notes": [], "host_crystal": {"space_group": "P6_3mc", "a_b_c_Å": {"HSE06": [3.185, 3.185, 5.178], "DD-r²SCAN": [3.171, 3.171, 5.157], "r²SCAN": [3.184, 3.184, 5.184]}, "volume_per_atom_Å3": {"HSE06": 11.37, "DD-r²SCAN": 11.23, "r²SCAN": 11.38}, "bulk_modulus_GPa": {"HSE06": 199, "DD-r²SCAN": 209, "r²SCAN": 196}, "elastic_constants_in_HSE06_GPa": {"C11": 368, "C12": 134, "C13": 96, "C33": 402, "C44": 101, "C66": 117}, "band_gap_eV": {"HSE06": 3.22, "DD-r²SCAN": 3.81, "r²SCAN": 2.37}, "gap_under_pressure_meV_per_GPa": {"HSE06": 38.6, "DD-r²SCAN": 37.6, "r²SCAN": 35.7, "G₀W₀": 46.2}, "dipole_to_add_per_unit_charge_for_the_conduction_band_in_HSE06_eV": [5.9, 5.9, 11.2, 0.0, 0.0, 0.0]}, "states": [{"charge": 2, "net_spin_μB": 0, "structure_in_HSE06": {"point_group_within_0.1_Å": "m", "in_words": "One In has 3 N at 2.05 to 2.06 Å and 1 F at 2.27 Å, and lies 0.18 Å from a site of Ga, which in the perfect crystal has 4 neighbours at a mean 1.95 Å. One F has 3 Ga at 2.18 to 2.28 Å and 1 In at 2.27 Å, and lies 0.15 Å from a site of N, which in the perfect crystal has 4 neighbours at a mean 1.95 Å. The host's other largest moves are Ga by 0.35 Å.", "nearest_atoms_Å": ["In 0.00 -1.08 0.35", "F 0.00 1.08 -0.35", "N 1.74 -1.89 -0.39", "N -1.74 -1.89 -0.39", "N 0.00 -0.89 2.41", "Ga 1.83 2.00 0.40", "Ga -1.83 2.00 0.40", "Ga 0.00 0.94 -2.63"]}, "Bader_charges_and_volumes_in_HSE06": "In +1.62 e and 14.2 Å³; F -0.84 e and 12.4 Å³; the perfect host's Ga +1.69 e and 9.1 Å³; the perfect host's N -1.69 e and 13.7 Å³", "elastic_dipole_eV": {"HSE06": [19.3, 17.0, 12.3, 0.9, 0.0, 0.0], "DD-r²SCAN": [19.7, 17.5, 12.3, 0.9, 0.0, 0.0], "r²SCAN": [19.8, 17.5, 12.3, 0.9, 0.0, 0.0]}, "relaxation_volume_Å3": {"HSE06": 13.1, "DD-r²SCAN": 12.7, "r²SCAN": 13.5}, "relaxation_volume_with_the_Fermi_level_at_the_conduction_band_Å3": {"HSE06": 25.4, "DD-r²SCAN": 24.7, "r²SCAN": 24.9}, "slopes_of_the_formation_energy": {"meV_per_%_of_biaxial_strain": {"(0 0 1)": {"HSE06": -305, "DD-r²SCAN": -313, "r²SCAN": -315}}, "meV_per_%_of_strain_under_uniaxial_stress": {"[1 0 0]": {"HSE06": -119, "DD-r²SCAN": -120, "r²SCAN": -121}, "[1 1 0], [0 1 0]": {"HSE06": -96, "DD-r²SCAN": -98, "r²SCAN": -99}}}}, {"charge": 0, "net_spin_μB": 0, "structure_in_HSE06": {"point_group_within_0.1_Å": "1", "in_words": "One In has 3 N at 2.16 to 2.19 Å and 1 Ga at 2.83 Å, and lies 0.28 Å from a site of Ga, which in the perfect crystal has 4 neighbours at a mean 1.95 Å. One F lies between the sites, with 2 Ga at 1.93 to 1.98 Å and 1 Ga at 2.28 Å. A site of N, which in the perfect crystal has 4 neighbours at a mean 1.95 Å, is empty, with 1 In at 1.70 Å, 1 Ga at 1.94 Å and 2 Ga at 2.17 to 2.31 Å from its middle. The host's other largest moves are Ga by 0.36 Å.", "nearest_atoms_Å": ["In 0.16 -1.34 0.62", "F -0.21 1.10 -0.60", "Ga 0.03 0.27 -2.33", "Ga 1.67 1.05 0.69", "Ga -1.72 1.30 0.68", "N 1.78 -2.60 -0.06", "N 0.05 -1.62 2.77", "N -1.58 -2.51 -0.04"]}, "Bader_charges_and_volumes_in_HSE06": "In +0.96 e and 17.6 Å³; F -0.87 e and 10.3 Å³", "elastic_dipole_eV": {"HSE06": [14.0, 9.8, 17.7, 0.4, 1.5, -4.1], "DD-r²SCAN": [14.2, 10.1, 18.1, 0.4, 1.7, -4.4], "r²SCAN": [13.6, 9.7, 17.6, 0.5, 1.4, -3.8]}, "relaxation_volume_Å3": {"HSE06": 11.2, "DD-r²SCAN": 10.8, "r²SCAN": 11.1}, "slopes_of_the_formation_energy": {"meV_per_%_of_biaxial_strain": {"(0 0 1)": {"HSE06": -153, "DD-r²SCAN": -155, "r²SCAN": -150}}, "meV_per_%_of_strain_under_uniaxial_stress": {"[1 0 0]": {"HSE06": -79, "DD-r²SCAN": -80, "r²SCAN": -76}, "[1 1 0]": {"HSE06": 8, "DD-r²SCAN": 12, "r²SCAN": 5}, "[0 1 0]": {"HSE06": -85, "DD-r²SCAN": -89, "r²SCAN": -81}}}}], "levels": [{"transition": "(+2/0)", "above_the_valence_band_eV": {"HSE06": 2.37, "DD-r²SCAN": 2.59, "r²SCAN": 1.78}, "growth_of_its_distance_from_the_valence_band_meV_per_GPa": {"HSE06": -6, "DD-r²SCAN": -6, "r²SCAN": -7}, "growth_of_its_distance_from_the_conduction_band_meV_per_GPa": {"HSE06": 45, "DD-r²SCAN": 43, "r²SCAN": 43}}], "agreement_of_the_methods": "Each of the defect's volumes and slopes has 3 methods. Of the 12 that aren't close to zero, they agree on every sign, and their range is a median 4% of the largest size. They agree on the order of the charges' volumes.", "series_in_HSE06": {"hydrostatic_pressure": {"volume_change_%": [-1.5, 0.0, 1.5], "pressure_GPa": [3.09, 0.0, -2.88], "band_gap_eV": [3.341, 3.225, 3.11], "charge_+2": {"change_in_formation_energy_meV": [245, 0, -241], "the_same_at_the_conduction_band_meV": [477, 0, -471], "mean_distance_from_In_to_its_3_nearest_N_Å": [2.049, 2.057, 2.065], "mean_distance_from_F_to_its_3_nearest_Ga_Å": [2.194, 2.212, 2.232]}, "charge_0": {"change_in_formation_energy_meV": [207, 0, -208], "mean_distance_from_In_to_its_3_nearest_N_Å": [2.164, 2.174, 2.185], "mean_distance_from_F_to_its_2_nearest_Ga_Å": [1.957, 1.957, 1.957]}, "(+2/0)_above_the_valence_band_eV": [2.347, 2.366, 2.383]}, "biaxial_strain_on_(0 0 1)": {"strain_%": [-2.0, -1.0, 0.0, 1.0, 2.0], "stress_GPa": [-9.77, -4.71, 0.0, 4.37, 8.4], "volume_change_per_unit_strain": 1.52, "band_gap_eV": [3.321, 3.282, 3.225, 3.094, 2.944], "rise_of_the_valence_top_beyond_its_mean_slope_meV": [15, 4, 0, 62, 137], "charge_+2": {"change_in_formation_energy_meV": [619, 308, 0, -186, -354], "the_same_at_the_conduction_band_meV": [811, 422, 0, -448, -916], "mean_distance_from_In_to_its_3_nearest_N_Å": [2.041, 2.049, 2.057, 2.065, 2.073], "mean_distance_from_F_to_its_3_nearest_Ga_Å": [2.182, 2.197, 2.212, 2.228, 2.245]}, "charge_0": {"change_in_formation_energy_meV": [208, 132, 0, -169, -363], "mean_distance_from_In_to_its_3_nearest_N_Å": [2.146, 2.161, 2.174, 2.187, 2.2], "mean_distance_from_F_to_its_2_nearest_Ga_Å": [2.006, 1.975, 1.957, 1.96, 1.972]}, "(+2/0)_above_the_valence_band_eV": [2.161, 2.278, 2.366, 2.375, 2.362]}, "uniaxial_stress_along_[1 0 0]_unless_another_is_named": {"strain_%": [-1.0, 0.0, 1.0], "stress_GPa": [-3.15, 0.0, 3.02], "volume_change_per_unit_strain": 0.52, "band_gap_eV": [3.206, 3.225, 3.166], "rise_of_the_valence_top_beyond_its_mean_slope_meV": [39, 0, 36], "charge_+2": {"direction": ["[1 1 0]", null, "[1 0 0]"], "change_in_formation_energy_meV": [170, 0, -52], "the_same_at_the_conduction_band_meV": [133, 0, -170], "mean_distance_from_In_to_its_3_nearest_N_Å": [2.054, 2.057, 2.06], "mean_distance_from_F_to_its_3_nearest_Ga_Å": [2.21, 2.212, 2.223]}, "charge_0": {"direction": ["[1 1 0]", null, "[0 1 0]"], "change_in_formation_energy_meV": [-16, 0, -91], "mean_distance_from_In_to_its_3_nearest_N_Å": [2.169, 2.174, 2.178], "mean_distance_from_F_to_its_2_nearest_Ga_Å": [1.941, 1.957, 1.949]}, "(+2/0)_above_the_valence_band_eV": [2.273, 2.366, 2.347]}}, "run_times": ["HSE06 relaxation and search for lower states of the perfect supercell, in the DFT code (156 atoms): 30 s on one H200.", "HSE06 relaxation and search for lower states, in the DFT code, 2 runs (156 atoms): 28 to 48 s each on one H100.", "HSE06 relaxations and searches for lower states under strain of the perfect supercell, in the DFT code, 4 runs (156 atoms): 46 to 88 s each on one H200.", "HSE06 relaxations and searches for lower states under strain of the perfect supercell, in the DFT code (156 atoms): 52 s on one H100.", "HSE06 relaxations and searches for lower states under strain, in the DFT code, 2 runs (156 atoms): 180 to 201 s each on one H100.", "DD-r²SCAN relaxation and search for lower states of the perfect supercell, in the DFT code (156 atoms): 40 s on one H200.", "DD-r²SCAN relaxation and search for lower states, in the DFT code, 2 runs (156 atoms): 40 to 43 s each on one H100.", "r²SCAN relaxation and search for lower states of the perfect supercell, in the DFT code (156 atoms): 181 s on 8 vCPUs (AMD EPYC).", "r²SCAN relaxation and search for lower states, in the DFT code, 2 runs (156 atoms): 169 to 184 s each on 8 vCPUs (AMD EPYC 9755)."]}